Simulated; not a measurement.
{"series": "added Cl (1/8 for each (1×1) cell), on bare (100) faces of the class: metallic nitride", "what_changes": "the material, and with it the slab's cell and thickness", "about": "These values are gathered from the members' own records, and the series may have further members that aren't given here. A pair of members is compared in the methods that have both. The methods disagree on it if two put it in opposite orders, each by more than any stated margin, and it's otherwise too close to tell if one is within that margin. Signs are counted likewise. A percentage is null where the mean size is within the margin. Agreement between methods doesn't show that they're right.", "quantities": [{"quantity": "the mean energy of 1/2 Cl₂(g) → Cl(surface), in eV", "methods_and_checks": [{"for": ["bare HfN(100), at 1.2 per nm²", "bare NbN(100), at 1.3 per nm²", "bare TiN(100), at 1.4 per nm²", "bare VN(100), at 1.5 per nm²", "bare ZrN(100), at 1.2 per nm²"], "about": "r²SCAN+rVV10, on the lowest structures that a search on learned potentials and DFT's relaxations found. A mean or a change counts from the starting surface. RPBE and rev-vdW-DF2 are single points on the r²SCAN+rVV10 structures and lattice, and of those only rev-vdW-DF2 has dispersion. The cell keeps the untreated lattice, so a modified layer can be strained. Energies have no zero-point, thermal or spin–orbit terms, and none is a barrier. These values haven't been checked against measurements."}, {"for": ["bare cubic TaN(100), at 1.3 per nm²"], "about": "r²SCAN+rVV10, on the lowest structures that a search on learned potentials and DFT's relaxations found. A mean or a change counts from the starting surface. RPBE and rev-vdW-DF2 are single points on the r²SCAN+rVV10 structures and lattice, and of those only rev-vdW-DF2 has dispersion. The cell keeps the untreated lattice, so a modified layer can be strained. Energies have no zero-point, thermal or spin–orbit terms, and none is a barrier. These values haven't been checked against measurements. "}], "members": [{"member": "bare HfN(100), at 1.2 per nm²", "note": "The added atoms lie on the surface, and break none of its back bonds.", "r²SCAN+rVV10": -3.78, "RPBE": -3.17, "rev-vdW-DF2": -3.36}, {"member": "bare NbN(100), at 1.3 per nm²", "note": "The added atoms lie on the surface, and break none of its back bonds.", "r²SCAN+rVV10": -2.82, "RPBE": -2.21, "rev-vdW-DF2": -2.51}, {"member": "bare TiN(100), at 1.4 per nm²", "note": "The added atoms lie on the surface, and break none of its back bonds.", "r²SCAN+rVV10": -2.85, "RPBE": -2.27, "rev-vdW-DF2": -2.51}, {"member": "bare VN(100), at 1.5 per nm²", "note": "The added atoms lie on the surface, and break none of its back bonds. Its own record lists a doubt.", "r²SCAN+rVV10": -2.22, "RPBE": -1.49, "rev-vdW-DF2": -1.7}, {"member": "bare ZrN(100), at 1.2 per nm²", "note": "The added atoms lie on the surface, and break none of its back bonds.", "r²SCAN+rVV10": -3.54, "RPBE": -2.94, "rev-vdW-DF2": -3.15}, {"member": "bare cubic TaN(100), at 1.3 per nm²", "note": "The added atoms lie on the surface, and break none of its back bonds. Its own record lists a doubt.", "r²SCAN+rVV10": -3.16, "RPBE": -2.51, "rev-vdW-DF2": -2.82}], "agreement": {"margin": 0.03, "all methods": {"on_each_member's_sign": {"agree": 6, "disagree": 0}, "on_each_pair's_order": {"agree": 14, "disagree": 0, "too_close_to_tell": 1}}, "RPBE against r²SCAN+rVV10": {"on_each_member's_sign": {"agree": 6, "disagree": 0}, "on_each_pair's_order": {"agree": 14, "disagree": 0, "too_close_to_tell": 1}, "mean_difference": 0.63, "mean_absolute_difference_as_percent_of_the_mean_size": 20.6, "mean_absolute_difference_in_changes_between_members_as_percent_of_their_mean_size": 8.8}, "rev-vdW-DF2 against r²SCAN+rVV10": {"on_each_member's_sign": {"agree": 6, "disagree": 0}, "on_each_pair's_order": {"agree": 14, "disagree": 0, "too_close_to_tell": 1}, "mean_difference": 0.387, "mean_absolute_difference_as_percent_of_the_mean_size": 12.6, "mean_absolute_difference_in_changes_between_members_as_percent_of_their_mean_size": 13.0}}}, {"quantity": "the change of the work function, in eV", "methods_and_checks": [{"for": ["bare HfN(100), at 1.2 per nm²", "bare NbN(100), at 1.3 per nm²", "bare TiN(100), at 1.4 per nm²", "bare VN(100), at 1.5 per nm²", "bare ZrN(100), at 1.2 per nm²"], "about": "r²SCAN+rVV10, on the lowest structures that a search on learned potentials and DFT's relaxations found. A mean or a change counts from the starting surface. RPBE and rev-vdW-DF2 are single points on the r²SCAN+rVV10 structures and lattice, and of those only rev-vdW-DF2 has dispersion. The cell keeps the untreated lattice, so a modified layer can be strained. Energies have no zero-point, thermal or spin–orbit terms, and none is a barrier. These values haven't been checked against measurements."}, {"for": ["bare cubic TaN(100), at 1.3 per nm²"], "about": "r²SCAN+rVV10, on the lowest structures that a search on learned potentials and DFT's relaxations found. A mean or a change counts from the starting surface. RPBE and rev-vdW-DF2 are single points on the r²SCAN+rVV10 structures and lattice, and of those only rev-vdW-DF2 has dispersion. The cell keeps the untreated lattice, so a modified layer can be strained. Energies have no zero-point, thermal or spin–orbit terms, and none is a barrier. These values haven't been checked against measurements. "}], "members": [{"member": "bare HfN(100), at 1.2 per nm²", "r²SCAN+rVV10": 0.9, "RPBE": 0.99, "rev-vdW-DF2": 0.89}, {"member": "bare NbN(100), at 1.3 per nm²", "r²SCAN+rVV10": 1.16, "RPBE": 1.15, "rev-vdW-DF2": 1.06}, {"member": "bare TiN(100), at 1.4 per nm²", "r²SCAN+rVV10": 1.42, "RPBE": 1.43, "rev-vdW-DF2": 1.31}, {"member": "bare VN(100), at 1.5 per nm²", "note": "Its own record lists a doubt.", "r²SCAN+rVV10": 1.56, "RPBE": 1.26, "rev-vdW-DF2": 1.12}, {"member": "bare ZrN(100), at 1.2 per nm²", "r²SCAN+rVV10": 1.18, "RPBE": 1.24, "rev-vdW-DF2": 1.09}, {"member": "bare cubic TaN(100), at 1.3 per nm²", "note": "Its own record lists a doubt.", "r²SCAN+rVV10": 1.01, "RPBE": 1.0, "rev-vdW-DF2": 0.93}], "agreement": {"margin": 0.03, "all methods": {"on_each_member's_sign": {"agree": 6, "disagree": 0}, "on_each_pair's_order": {"agree": 11, "disagree": 1, "too_close_to_tell": 3}}, "RPBE against r²SCAN+rVV10": {"on_each_member's_sign": {"agree": 6, "disagree": 0}, "on_each_pair's_order": {"agree": 11, "disagree": 1, "too_close_to_tell": 3}, "mean_difference": -0.0267, "mean_absolute_difference_as_percent_of_the_mean_size": 6.6, "mean_absolute_difference_in_changes_between_members_as_percent_of_their_mean_size": 47.9}, "rev-vdW-DF2 against r²SCAN+rVV10": {"on_each_member's_sign": {"agree": 6, "disagree": 0}, "on_each_pair's_order": {"agree": 12, "disagree": 1, "too_close_to_tell": 2}, "mean_difference": -0.138, "mean_absolute_difference_as_percent_of_the_mean_size": 11.5, "mean_absolute_difference_in_changes_between_members_as_percent_of_their_mean_size": 49.5}}}]}